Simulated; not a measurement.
{"property": "how strain changes a point defect's energies", "host": "monoclinic ZrO2", "formula": "ZrO2", "defect": "Ca on a site of Zr paired with Nb on a site of Zr", "symbol": "Ca_Zr–Nb_Zr", "method": "Plane-wave PAW DFT, in a supercell of 144 sites with one k-point away from Γ, Gaussian smearing of 0.01 eV and no symmetry, at 0 K and without vibrations, dispersion or spin–orbit coupling. Each charge starts from its own lowest site, structure and spin, which a search of many sites, rebonded shapes and random moves had found in r²SCAN and HSE06, without strain and with an older build. HSE06 relaxed the atoms to 0.005 eV/Å without strain, and to 0.01 at each strain of the series. DD-r²SCAN and r²SCAN each moved the atoms again, without strain. Each method has its own lattice and elastic constants, and its cutoff's middle is 510 eV in HSE06, 570 eV in DD-r²SCAN and 570 eV in r²SCAN. DD-r²SCAN is a dielectric-dependent global hybrid on r²SCAN, whose 20.6% of exact exchange is the inverse of r²SCAN's optical permittivity. Each relaxed cell was searched for lower electronic states, with an open shell's net spin held. A strained one starts from the unstrained structure and magnetic order, so another form may come lower under strain. Dipoles come from the stress less the perfect supercell's, averaged over the defect's own symmetry. Charged formation energies have Kumagai and Oba's correction, with r²SCAN's static permittivity and its slope in the strain. Their dipoles take the band edge's own slope, in place of the program's estimated offset.", "known_error": "Against measurements, and as a share of their mean size, HSE06 missed the volumes of 12 dopants in Si, Ge, GaAs and diamond by 20% on average, the pressure shifts of 16 levels in Si, Ge, GaAs and InP by 19%, and the traceless dipoles of 6 defects in Si and diamond by 26%, with every clear sign right. Most of those levels' shifts are largely the band's own. No other host was checked, and so no oxide or nitride.", "definitions": "Strain and stress are positive in tension. The conventional cell's a lies along x and its b in the plane of x and y, and tensors are listed as xx, yy, zz, yz, xz and xy. The elastic dipole is minus the formation energy's slope in the strain, with the atoms' chemical potentials fixed. The relaxation volume is that energy's slope in the pressure, where 1 Å³ is 6.24 meV/GPa. It's the crystal's change of volume at a fixed number of sites. An atom's listed neighbours are only its nearest, and may leave out bonds that are over about a tenth longer. A charged defect's values depend on where its electrons go, and have the Fermi level tied to the valence band's top unless they name the conduction band. Where a strain splits either edge, dipoles and slopes take its mean, while the series takes the highest valence state and the lowest conduction one. Under biaxial strain the crystal is a film on the named plane with a free face, and under uniaxial stress a bar along the named direction with free sides, both by linear elasticity. The values hold only for the printed form and its copies under the host's symmetry. Any form on an unlike site or along an unlike bond wasn't strained, though it can lie close in energy and have slopes of the other sign.", "notes": ["At the charge -3: In the search this pair lay above its separated parts at every Fermi level, so it isn't bound, and would last only while they can't move.", "By the search it can also take the charge +1, at which it wasn't strained.", "All the methods share a supercell and k-point that needn't have the host's symmetry. Where an unpaired electron has nearly equal orbitals to choose from, that can pick one or turn the dipole."], "host_crystal": {"space_group": "P2_1/c", "a_b_c_Å": {"HSE06": [5.15, 5.197, 5.323], "DD-r²SCAN": [5.135, 5.199, 5.305], "r²SCAN": [5.153, 5.225, 5.33]}, "β_in_HSE06_degrees": 99.6, "volume_per_atom_Å3": {"HSE06": 11.71, "DD-r²SCAN": 11.65, "r²SCAN": 11.8}, "bulk_modulus_GPa": {"HSE06": 203, "DD-r²SCAN": 185, "r²SCAN": 176}, "elastic_constants_in_HSE06_GPa": {"C11": 344, "C12": 177, "C13": 107, "C15": 45, "C22": 393, "C23": 170, "C25": -6, "C33": 293, "C35": 1, "C44": 87, "C46": -10, "C55": 92, "C66": 130}, "band_gap_eV": {"HSE06": 5.3, "DD-r²SCAN": 6.02, "r²SCAN": 4.15}, "gap_under_pressure_meV_per_GPa": {"HSE06": -3.6, "DD-r²SCAN": 1.9, "r²SCAN": 0.8}, "dipole_to_add_per_unit_charge_for_the_conduction_band_in_HSE06_eV": [0.1, 3.7, -3.5, 0.0, -2.1, 0.0]}, "states": [{"charge": -1, "net_spin_μB": 0, "structure_in_HSE06": {"point_group_within_0.1_Å": "1", "in_words": "One Ca has 7 O at 2.19 to 2.38 Å, and lies on a site of Zr, which in the perfect crystal has 7 neighbours at a mean 2.15 Å. One Nb has 5 O at 1.84 to 2.10 Å and 2 O at 2.25 to 2.27 Å, and lies on a site of Zr, which in the perfect crystal has 7 neighbours at a mean 2.15 Å.", "nearest_atoms_Å": ["Ca 1.44 1.34 -0.22", "Nb -1.44 -1.34 0.22", "O 0.08 -0.34 0.51", "O -0.34 -2.78 -0.46", "O -2.13 0.08 -1.12", "O -0.77 -1.98 2.09", "O -3.00 -2.40 1.14", "O -0.42 2.44 -0.57", "O -2.58 -2.36 -1.43", "O -2.56 0.21 1.43", "O 2.19 2.87 1.30", "O 0.64 0.58 -2.24", "O 2.65 2.93 -1.48", "O 3.12 0.10 -1.29", "O 2.58 0.17 1.51"]}, "Bader_charges_and_volumes_in_HSE06": "Ca +1.60 e and 10.5 Å³; Nb +2.92 e and 9.0 Å³; the perfect host's O -1.36 e and 12.7 Å³; the perfect host's Zr +2.73 e and 9.8 Å³", "elastic_dipole_eV": {"HSE06": [7.2, 3.9, 1.6, 0.2, 0.2, 2.7], "DD-r²SCAN": [7.4, 3.3, 2.4, 0.1, 0.0, 2.8], "r²SCAN": [7.2, 3.1, 2.3, 0.1, 0.1, 2.5]}, "relaxation_volume_Å3": {"HSE06": 3.2, "DD-r²SCAN": 4.0, "r²SCAN": 4.0}, "relaxation_volume_with_the_Fermi_level_at_the_conduction_band_Å3": {"HSE06": 3.8, "DD-r²SCAN": 3.6, "r²SCAN": 3.9}, "slopes_of_the_formation_energy": {"meV_per_%_of_biaxial_strain": {"(0 0 1)": {"HSE06": -95, "DD-r²SCAN": -82, "r²SCAN": -79}}, "meV_per_%_of_strain_under_uniaxial_stress": {"[1 0 0]": {"HSE06": -53, "DD-r²SCAN": -59, "r²SCAN": -56}}}}, {"charge": -2, "net_spin_μB": 1, "structure_in_HSE06": {"point_group_within_0.04_Å": "1", "in_words": "One Nb has 3 O at 1.96 to 2.03 Å and 4 O at 2.19 to 2.27 Å, and lies on a site of Zr, which in the perfect crystal has 7 neighbours at a mean 2.15 Å. One Ca has 7 O at 2.21 to 2.42 Å, and lies on a site of Zr, which in the perfect crystal has 7 neighbours at a mean 2.15 Å. The largest moments, in μB, are 0.74 on Nb.", "nearest_atoms_Å": ["Nb 1.23 -0.20 1.08", "Ca -1.22 0.20 -1.08", "O 0.71 -0.82 -0.70", "O -0.40 0.94 0.98", "O 0.04 -1.66 1.85", "O 1.90 1.30 2.52", "O 2.35 -1.21 2.73", "O -0.01 1.88 -1.86", "O 2.94 -1.31 0.14", "O 2.36 1.38 -0.10", "O -1.98 -1.32 -2.60", "O -2.44 -1.39 0.17", "O -2.91 1.44 -0.01", "O -2.44 1.37 -2.82"]}, "Bader_charges_and_volumes_in_HSE06": "Nb +2.55 e and 10.3 Å³; Ca +1.59 e and 10.5 Å³", "elastic_dipole_eV": {"HSE06": [12.9, 6.3, 0.5, -0.4, -0.5, 0.9], "DD-r²SCAN": [14.0, 5.9, 2.7, -0.5, -0.8, 0.9], "r²SCAN": [12.9, 5.1, 2.2, -0.5, -0.8, 0.8]}, "relaxation_volume_Å3": {"HSE06": 5.0, "DD-r²SCAN": 6.8, "r²SCAN": 6.4}, "relaxation_volume_with_the_Fermi_level_at_the_conduction_band_Å3": {"HSE06": 6.2, "DD-r²SCAN": 6.2, "r²SCAN": 6.2}, "slopes_of_the_formation_energy": {"meV_per_%_of_biaxial_strain": {"(0 0 1)": {"HSE06": -190, "DD-r²SCAN": -174, "r²SCAN": -161}}, "meV_per_%_of_strain_under_uniaxial_stress": {"[1 0 0]": {"HSE06": -106, "DD-r²SCAN": -118, "r²SCAN": -111}}}}, {"charge": -3, "net_spin_μB": 2, "structure_in_HSE06": {"point_group_within_0.04_Å": "1", "in_words": "One Nb has 7 O at 2.05 to 2.27 Å, and lies on a site of Zr, which in the perfect crystal has 7 neighbours at a mean 2.15 Å. One Ca has 7 O at 2.20 to 2.44 Å, and lies on a site of Zr, which in the perfect crystal has 7 neighbours at a mean 2.15 Å. The largest moments, in μB, are 1.42 on Nb.", "nearest_atoms_Å": ["Nb 1.26 -0.19 1.07", "Ca -1.25 0.19 -1.07", "O -0.46 0.96 0.96", "O 0.61 -0.92 -0.73", "O -0.02 -1.72 1.85", "O -0.04 1.87 -1.87", "O 1.88 1.35 2.58", "O 2.34 1.40 -0.12", "O 2.37 -1.24 2.75", "O 2.96 -1.32 0.09", "O -2.02 -1.33 -2.61", "O -2.49 -1.40 0.16", "O -2.96 1.42 -0.03", "O -2.47 1.36 -2.83"]}, "Bader_charges_and_volumes_in_HSE06": "Nb +2.15 e and 12.0 Å³; Ca +1.59 e and 10.5 Å³", "elastic_dipole_eV": {"HSE06": [20.4, 11.2, 3.7, 0.6, -1.0, 2.0], "DD-r²SCAN": [22.7, 11.2, 7.9, 0.6, -1.4, 2.1], "r²SCAN": [20.4, 9.3, 6.5, 0.5, -1.5, 1.9]}, "relaxation_volume_Å3": {"HSE06": 9.1, "DD-r²SCAN": 12.7, "r²SCAN": 11.8}, "relaxation_volume_with_the_Fermi_level_at_the_conduction_band_Å3": {"HSE06": 10.8, "DD-r²SCAN": 11.8, "r²SCAN": 11.4}, "slopes_of_the_formation_energy": {"meV_per_%_of_biaxial_strain": {"(0 0 1)": {"HSE06": -285, "DD-r²SCAN": -263, "r²SCAN": -237}}, "meV_per_%_of_strain_under_uniaxial_stress": {"[1 0 0]": {"HSE06": -159, "DD-r²SCAN": -182, "r²SCAN": -169}}}}], "levels": [{"transition": "(-1/-2)", "notes": ["These charges' lowest forms are different centres, on unlike sites, along unlike axes or with their parts exchanged. So this level and its shifts hold only if the defect can move from one to the other."], "above_the_valence_band_eV": {"HSE06": 4.26, "DD-r²SCAN": 4.6, "r²SCAN": 3.61}, "growth_of_its_distance_from_the_valence_band_meV_per_GPa": {"HSE06": 11, "DD-r²SCAN": 18, "r²SCAN": 15}, "growth_of_its_distance_from_the_conduction_band_meV_per_GPa": {"HSE06": -15, "DD-r²SCAN": -16, "r²SCAN": -15}}, {"transition": "(-2/-3)", "above_the_valence_band_eV": {"HSE06": 4.9, "DD-r²SCAN": 5.26, "r²SCAN": 4.11}, "growth_of_its_distance_from_the_valence_band_meV_per_GPa": {"HSE06": 26, "DD-r²SCAN": 37, "r²SCAN": 33}, "growth_of_its_distance_from_the_conduction_band_meV_per_GPa": {"HSE06": -29, "DD-r²SCAN": -35, "r²SCAN": -33}}], "agreement_of_the_methods": "Each of the defect's volumes and slopes has 3 methods. Of the 16 that aren't close to zero, they agree on every sign, and their range is a median 16% of the largest size. They agree on the order of the charges' volumes.", "series_in_HSE06": {"hydrostatic_pressure": {"volume_change_%": [-1.5, 0.0, 1.5], "pressure_GPa": [2.91, 0.0, -3.05], "band_gap_eV": [5.294, 5.296, 5.311], "charge_-1": {"change_in_formation_energy_meV": [67, 0, -65], "mean_distance_from_Ca_to_its_7_nearest_O_Å": [2.294, 2.307, 2.322], "mean_distance_from_Nb_to_its_2_nearest_O_Å": [1.886, 1.885, 1.884]}, "charge_-2": {"change_in_formation_energy_meV": [112, 0, -88], "mean_distance_from_Nb_to_its_4_nearest_O_Å": [2.038, 2.044, 2.051], "mean_distance_from_Ca_to_its_7_nearest_O_Å": [2.297, 2.31, 2.325]}, "charge_-3": {"change_in_formation_energy_meV": [202, 0, -159], "mean_distance_from_Nb_to_its_7_nearest_O_Å": [2.177, 2.187, 2.199], "mean_distance_from_Ca_to_its_7_nearest_O_Å": [2.298, 2.311, 2.326]}, "(-1/-2)_between_different_centres_above_the_valence_band_eV": [4.308, 4.263, 4.24], "(-2/-3)_above_the_valence_band_eV": [4.991, 4.9, 4.829]}, "biaxial_strain_on_(0 0 1)": {"strain_%": [-2.0, -1.0, 0.0, 1.0, 2.0], "stress_GPa": [-8.19, -4.09, 0.0, 3.97, 7.74], "volume_change_per_unit_strain": 1.05, "band_gap_eV": [5.553, 5.396, 5.296, 5.226, 5.17], "rise_of_the_valence_top_beyond_its_mean_slope_meV": [-42, -12, 0, -10, -36], "charge_-1": {"change_in_formation_energy_meV": [190, 97, 0, -91, -177], "mean_distance_from_Ca_to_its_7_nearest_O_Å": [2.285, 2.295, 2.307, 2.32, 2.333], "mean_distance_from_Nb_to_its_2_nearest_O_Å": [1.866, 1.875, 1.885, 1.894, 1.902]}, "charge_-2": {"change_in_formation_energy_meV": [409, 206, 0, -178, -338], "mean_distance_from_Nb_to_its_4_nearest_O_Å": [2.032, 2.036, 2.044, 2.052, 2.06], "mean_distance_from_Ca_to_its_7_nearest_O_Å": [2.29, 2.299, 2.31, 2.322, 2.334]}, "charge_-3": {"change_in_formation_energy_meV": [635, 305, 0, -266, -501], "mean_distance_from_Nb_to_its_7_nearest_O_Å": [2.167, 2.177, 2.187, 2.198, 2.209], "mean_distance_from_Ca_to_its_7_nearest_O_Å": [2.292, 2.3, 2.311, 2.323, 2.335]}, "(-1/-2)_between_different_centres_above_the_valence_band_eV": [4.482, 4.372, 4.263, 4.175, 4.102], "(-2/-3)_above_the_valence_band_eV": [5.126, 4.999, 4.9, 4.812, 4.737]}, "uniaxial_stress_along_[1 0 0]": {"strain_%": [-1.0, 0.0, 1.0], "stress_GPa": [-2.3, 0.0, 2.43], "volume_change_per_unit_strain": 0.47, "band_gap_eV": [5.296, 5.296, 5.285], "charge_-1": {"change_in_formation_energy_meV": [53, 0, -56], "mean_distance_from_Ca_to_its_7_nearest_O_Å": [2.303, 2.307, 2.311], "mean_distance_from_Nb_to_its_2_nearest_O_Å": [1.884, 1.885, 1.886]}, "charge_-2": {"change_in_formation_energy_meV": [107, 0, -108], "mean_distance_from_Nb_to_its_4_nearest_O_Å": [2.043, 2.044, 2.045], "mean_distance_from_Ca_to_its_7_nearest_O_Å": [2.307, 2.31, 2.314]}, "charge_-3": {"change_in_formation_energy_meV": [162, 0, -161], "mean_distance_from_Nb_to_its_7_nearest_O_Å": [2.185, 2.187, 2.19], "mean_distance_from_Ca_to_its_7_nearest_O_Å": [2.308, 2.311, 2.315]}, "(-1/-2)_between_different_centres_above_the_valence_band_eV": [4.317, 4.263, 4.212], "(-2/-3)_above_the_valence_band_eV": [4.955, 4.9, 4.847]}}, "run_times": ["HSE06 relaxation and search for lower states of the perfect supercell, in the DFT code (144 atoms): 37 s on one H200.", "HSE06 relaxation and search for lower states, in the DFT code, 3 runs (144 atoms): 35 to 44 s each on one H100.", "HSE06 relaxations and searches for lower states under strain of the perfect supercell, in the DFT code, 2 runs (144 atoms): 54 to 107 s each on one H100.", "HSE06 relaxations and searches for lower states under strain of the perfect supercell, in the DFT code (144 atoms): 51 s on one H200.", "HSE06 relaxations and searches for lower states under strain, in the DFT code, 3 runs (144 atoms): 265 to 305 s each on one H100.", "DD-r²SCAN relaxation and search for lower states of the perfect supercell, in the DFT code (144 atoms): 49 s on one H200.", "DD-r²SCAN relaxation and search for lower states, in the DFT code, 3 runs (144 atoms): 45 to 81 s each on one H100.", "r²SCAN relaxation and search for lower states of the perfect supercell, in the DFT code (144 atoms): 147 s on 8 vCPUs (AMD EPYC).", "r²SCAN relaxation and search for lower states, in the DFT code, 3 runs (144 atoms): 291 to 465 s each on 8 vCPUs (AMD EPYC 9755)."]}